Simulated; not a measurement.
{"material": "Fd-3m LaMg₂(111) on C2/c CaAl₄O₇(100)", "family": "metals on semiconductors and insulators", "design": {"substrate": "CaAl4O7", "film": "LaMg2", "fit": 1}, "method": "One abrupt interface between two stoichiometric slabs in vacuum, at 0 K, with the film strained to the substrate. Indices are on the axes of each space group's standard setting. Each crystal was relaxed beforehand in r²SCAN+rVV10 in VASP. The learned potential PET-MAD ranked its faces and endings, and with D3 chose the arrangement, and but for magnetic metals and some other magnets set the film's thinning and inner displacements and each slab's far face, which DFT holds as they are. r²SCAN+rVV10 in our DFT code (PAW, 480 eV, dipole correction) relaxed up to 6 Å on each side of the interface, and the same atoms of each slab alone, for up to three pairs of endings. The values are those of the pair with the highest work of separation less the cost of its two cuts, which is the potential's less what the bare slabs gain in DFT. Band edges are those of the unstrained bulk crystals in HSE06, plus any spin–orbit shift from r²SCAN in VASP, lined up by the atoms' potentials in each slab's middle, and followed to the interface along any field there.", "check_against_measurements": {"summary": "The barriers were compared with published measurements on 249 pairs, whatever face was measured and with a pair's two barriers related by its measured gap, and were 0.45 eV off for electrons and 0.53 for holes (root mean square), with the largest misses on wide gaps. Their differences between two substrates under one metal beat predicting none, though for electrons only narrowly without the gaps of over 5 eV, but those between two metals on one substrate didn't: they were 0.44 eV off against 0.38, though 70% of those measured at 0.2 eV or more had the right sign. The works were compared with those of 62 pairs, mostly from liquid drops on ceramics or glass and then raised by 28% (the median by which the solid metals' calculated surface energies exceed their liquids' measured surface tensions), and were 0.76 J/m² too high on average, most of all on nitrides, SiC and diamond, and their differences were worse than predicting none (1.04 against 0.54 J/m²). The dipole is unchecked. Where two metals' barriers were calculated to differ by 0.65 eV or more, the measured difference was typically a third of that, so a ranking of metals is the calculation's, and may not hold in real contacts. The 25 electron barriers that were calculated at 0.6 eV or less, with 1.5 eV or more for holes, were 0.5 eV too low on average. About a fifth of the library was added after this comparison: most of its magnets, ordered alloys and semimetals, every crystal of over 24 atoms, and those with Pr, Nd or a noble gas. Eleven electron barriers with those metals, seven of them Cr's, were then 0.77 eV off, or 0.43 without Cr on BN, which was 2.2 eV too low. Three more were stopped unfinished.", "properties": {"electron barrier": {"bar": "missed, with an error in a change of substrate of 0.63 eV, against a bar of 0.40 and 1.31 for predicting no change", "least_change_taken_as_resolved": "0.65 eV"}, "hole barrier": {"bar": "missed, with an error in a change of substrate of 0.80 eV, against a bar of 0.40 and 1.71 for predicting no change", "least_change_taken_as_resolved": "0.8 eV"}}, "failed": {"a barrier's change between two metals on one substrate": "an error of 0.44 eV, against a bar of 0.40 and 0.38 for predicting no change", "work of separation": "an error in a change of 1.04 J/m², against a bar of 0.45 and 0.54 for predicting no change"}}, "known_limit": "Against measurements of liquid metals on crystals with a gap, this method's works of separation did worse than predicting no change. They are those of ideal, clean faces, and can be many times the measured ones, above all on diamond, SiC and nitrides.", "warnings": ["Nothing tests how far the two crystals would react in time, or whether this interface could be grown. Other faces, endings or oxygen contents can give very different values."], "caution": "Some of these results are doubtful; see the notes after them.", "substrate": {"formula": "CaAl4O7", "space_group": "C2/c", "lattice_lengths_A": [12.825, 8.862, 5.441], "face": "(100)", "cells_in_the_ending": 1, "outer_planes_before_relaxing": "CaO, Al₂O₄ at 1.4 Å, Al₂ at 2.0 Å, O₂ at 2.4 Å (the cut goes through a plane of Ca₂O₂, and leaves it partly filled, with CaO)", "on_the_relaxed_bare_face": "each element's outermost atom lies at a depth of 0.0 Å for O, 0.4 Å for Ca and 1.1 Å for Al", "hse06_gap_eV": 5.88, "r2scan_rvv10_gap_without_spin_orbit_coupling_eV": 4.73, "spin_orbit_coupling_included": false, "bare_ionisation_energy_eV": 6.98, "bare_electron_affinity_eV": 1.11}, "film": {"formula": "LaMg2", "space_group": "Fd-3m", "lattice_lengths_A": [8.759, 8.759, 8.759], "face": "(111)", "cells_in_the_ending": 1, "outer_planes_before_relaxing": "La, Mg at 0.6 Å, La at 1.3 Å", "on_the_relaxed_bare_face": "each element's outermost atom lies at a depth of 0.0 Å for La and 0.4 Å for Mg", "note": "The lattice lengths are the unstrained crystal's, and the bare levels the strained film's.", "bare_work_function_eV": 3.14}, "fit": "3 cells of LaMg₂(111) on 2 of CaAl₄O₇(100), with [1-21] along [01-1], in 96.4 Å² and 198 atoms; the film is strained by +1.4% and −4.6% in the plane and +1.2% along its normal", "values": {"electron_barrier_eV": 0.67, "hole_barrier_eV": 5.21, "work_of_separation_J_per_m2": 1.19, "shortest_distance_across_A": 2.14, "interface_dipole_eV": 1.36}, "standard_errors": {}, "definitions": {"electron_barrier_eV": "The substrate's conduction edge less the Fermi level.", "hole_barrier_eV": "The Fermi level less the substrate's valence edge.", "work_of_separation_J_per_m2": "The energy to part the interface into two relaxed slabs, with the film still strained.", "shortest_distance_across_A": "The shortest distance between an atom of the substrate and one of the film.", "interface_dipole_eV": "How far joining raises the film's levels against the substrate's, from where a common vacuum level puts them."}, "search": ["the learned potential PET-MAD, with D3's dispersion, relaxed 32 placings of 2 pairs of endings, and has a work of separation of 1.27 J/m² for this one", "CaAl₄O₇ ends, before relaxing and in one cell of its face, in CaO, Al₂O₄ at 1.4 Å, Al₂ at 2.0 Å, O₂ at 2.4 Å (the cut goes through a plane of Ca₂O₂, and leaves it partly filled, with CaO)", "LaMg₂ ends, before relaxing and in one cell of its face, in La, Mg at 0.6 Å, La at 1.3 Å"], "other_endings": ["in the same DFT with LaMg₂ ending in Mg₃, La at 1.9 Å, Mg at 2.5 Å, which ranks 0.26 J/m² behind: electron barrier 0.88 eV, hole barrier 5.00 eV, dipole +1.88 eV and work of separation 0.92 J/m², with a bare work function of 3.86 eV for LaMg₂ and Mg–O nearest across (its joined cell's furthest atom, of Ca, moved 1.68 Å; less sure, for a rearranged joined cell)"], "bonding": "shortest distance across 2.14 Å (Mg–O, the film's atom first); contacts within 1.17 times their covalent radii and 0.7 Å of both atoms' shortest: Mg–O 2.1 per nm² at 2.14–2.30 Å, La–O 9.3 per nm² at 2.38–3.05 Å, La–Al 2.1 per nm² at 2.98–3.22 Å, Mg–Ca 1.0 per nm² at 3.28 Å", "structure": {"cell_A": [[5.441, 8.862, 0.0], [-5.441, 8.862, 0.0], [0.0, 0.0, 46.08]], "symbols": "Ca O O O O O Al Al Al Al O O O O Al Al Al Al O O O O Ca Ca O O O O O O Al Al Al Al O O O O Al Al Al Al O O O O Ca Ca O O O O O O Al Al Al Al O O O O Al Al Al Al O O O O Ca O Ca O O O O O Al Al Al Al O O O O Al Al Al Al O O O O Ca Ca O O O O O O Al Al Al Al O O O O Al Al Al Al O O O O Ca Ca O O O O O O Al Al Al Al O O O O Al Al Al Al O O O O Ca O Mg Mg Mg La Mg La Mg Mg Mg La Mg La Mg Mg Mg La Mg La Mg Mg Mg La Mg La Mg Mg Mg La Mg La Mg Mg Mg La Mg La Mg Mg Mg La Mg La Mg Mg Mg La Mg La Mg Mg Mg La Mg La", "substrate_atoms": 144, "positions_from_the_learned_potential_A": [[-1.38, 15.4, 7.39], [3.19, 8.64, 6.97], [0.12, 13.93, 8.03], [-2.44, 13.34, 7.79], [2.23, 6.87, 8.66], [-0.46, 11.12, 7.86], [1.89, 8.49, 8.24], [-1.22, 9.63, 8.05], [1.7, 5.21, 8.65], [-0.99, 12.62, 8.45], [0.09, 8.49, 8.69], [-2.66, 9.74, 9.13], [1.53, 4.71, 10.34], [-1.19, 12.73, 10.29], [0.11, 8.08, 10.58], [-2.61, 9.66, 10.87], [-0.04, 13.76, 11.19], [-2.7, 12.71, 11.27], [-0.55, 15.41, 11.09], [-3.18, 11.1, 11.59], [1.69, 8.39, 11.27], [-0.98, 9.25, 11.3], [0.4, 1.71, 12.72], [3.12, 7.16, 12.72], [0.4, 4.14, 12.72], [-2.32, 13.58, 12.72], [-3.62, 9.33, 14.13], [4.54, 8.4, 14.13], [-1.33, 11.13, 14.18], [1.4, 6.6, 14.18], [-1.84, 12.77, 14.2], [0.88, 4.95, 14.2], [-2.01, 9.63, 14.73], [0.72, 8.1, 14.73], [2.04, 3.93, 15.09], [-0.68, 13.8, 15.09], [-2.11, 9.37, 16.49], [0.61, 8.36, 16.49], [1.93, 3.66, 16.86], [-0.79, 14.06, 16.86], [-3.68, 9.38, 17.39], [4.48, 8.34, 17.39], [1.25, 2.17, 17.4], [3.97, 6.69, 17.4], [-1.9, 12.83, 17.45], [0.82, 4.9, 17.45], [2.24, 6.14, 18.86], [-0.48, 11.59, 18.86], [2.24, 8.57, 18.86], [-0.48, 9.15, 18.86], [-1.71, 13.78, 20.32], [1.05, 3.96, 20.3], [0.55, 6.71, 20.5], [-2.15, 11.0, 20.34], [-0.03, 8.34, 20.35], [-2.77, 9.4, 20.34], [-0.13, 14.08, 20.99], [-2.77, 12.51, 20.89], [3.82, 8.41, 21.16], [-4.35, 9.44, 21.28], [-0.11, 13.86, 22.8], [-2.7, 12.55, 22.68], [3.59, 8.07, 22.84], [-4.54, 9.55, 23.07], [-1.85, 13.82, 23.89], [1.17, 3.74, 23.52], [3.03, 6.51, 23.26], [0.74, 2.15, 23.99], [5.14, 8.38, 23.58], [-3.01, 8.91, 23.65], [0.9, 6.67, 24.05], [1.86, 4.68, 24.8], [-1.38, 6.54, 7.39], [-2.25, 8.64, 6.97], [0.12, 5.06, 8.03], [-2.44, 4.48, 7.79], [-3.21, 6.87, 8.66], [-0.46, 2.26, 7.86], [-3.56, 8.49, 8.24], [4.22, 9.63, 8.05], [1.7, 14.07, 8.65], [-0.99, 3.76, 8.45], [0.09, 17.35, 8.69], [2.78, 9.74, 9.13], [1.53, 13.57, 10.34], [-1.19, 3.86, 10.29], [0.11, 16.94, 10.58], [2.83, 9.66, 10.87], [-0.04, 4.89, 11.19], [2.74, 12.71, 11.27], [-0.55, 6.55, 11.09], [2.26, 11.1, 11.59], [-3.75, 8.39, 11.27], [4.46, 9.25, 11.3], [0.4, 10.57, 12.72], [-2.32, 7.16, 12.72], [0.4, 13.0, 12.72], [-2.32, 4.72, 12.72], [1.82, 9.33, 14.13], [-0.9, 8.4, 14.13], [-1.33, 2.26, 14.18], [-4.05, 6.6, 14.18], [-1.84, 3.91, 14.2], [0.88, 13.82, 14.2], [3.44, 9.63, 14.73], [-4.73, 8.1, 14.73], [2.04, 12.79, 15.09], [-0.68, 4.94, 15.09], [3.33, 9.37, 16.49], [-4.83, 8.36, 16.49], [1.93, 12.53, 16.86], [-0.79, 5.2, 16.86], [1.76, 9.38, 17.39], [-0.96, 8.34, 17.39], [1.25, 11.03, 17.4], [-1.47, 6.69, 17.4], [-1.9, 3.96, 17.45], [0.82, 13.76, 17.45], [-3.2, 6.14, 18.86], [-0.48, 2.73, 18.86], [-3.2, 8.57, 18.86], [4.96, 9.15, 18.86], [-1.72, 4.89, 20.35], [0.96, 12.85, 20.35], [0.57, 15.6, 20.51], [3.24, 11.04, 20.31], [-0.01, 17.22, 20.34], [2.66, 9.44, 20.3], [-0.09, 5.15, 20.89], [2.58, 12.53, 20.89], [-1.65, 8.3, 21.19], [1.11, 9.41, 21.26], [-0.05, 4.74, 22.67], [2.52, 12.6, 22.68], [-1.77, 7.93, 22.92], [0.96, 9.63, 23.04], [-1.63, 4.58, 23.63], [0.97, 12.68, 23.6], [-2.1, 6.32, 23.51], [0.31, 11.09, 23.74], [-0.28, 8.51, 23.54], [2.47, 9.09, 23.71], [1.13, 15.59, 24.09], [1.5, 13.4, 25.11], [-1.66, 8.24, 39.11], [-4.36, 9.71, 39.08], [1.08, 9.72, 39.07], [-1.62, 11.2, 37.25], [-3.48, 8.24, 36.6], [0.09, 8.24, 36.06], [0.13, 17.1, 34.1], [-2.59, 6.77, 34.1], [-2.59, 9.72, 34.1], [0.16, 8.25, 32.16], [-1.69, 11.2, 31.54], [-3.57, 8.26, 30.78], [1.96, 8.32, 29.07], [-0.78, 9.75, 29.03], [-0.72, 6.79, 29.23], [-3.5, 8.11, 27.58], [0.16, 8.26, 26.77], [-1.76, 10.63, 25.03], [3.78, 11.2, 39.11], [1.08, 12.67, 39.08], [1.08, 3.81, 39.07], [-1.62, 5.29, 37.25], [1.96, 11.2, 36.6], [0.09, 2.34, 36.06], [0.13, 11.2, 34.1], [2.85, 9.72, 34.1], [2.85, 12.68, 34.1], [0.16, 2.34, 32.16], [-1.69, 5.29, 31.54], [1.88, 11.18, 30.98], [-3.56, 11.2, 28.82], [-0.82, 3.81, 28.98], [4.59, 9.77, 28.91], [1.93, 11.38, 26.8], [-0.13, 2.45, 26.07], [-2.02, 5.68, 26.42], [-1.66, 14.15, 39.11], [1.08, 6.76, 39.08], [1.08, 15.63, 39.07], [3.82, 8.24, 37.25], [1.96, 5.29, 36.6], [0.09, 14.15, 36.06], [0.13, 5.29, 34.1], [-2.59, 12.68, 34.1], [2.85, 6.77, 34.1], [0.16, 14.15, 32.16], [3.75, 8.24, 31.54], [1.87, 5.25, 30.95], [1.82, 14.03, 29.17], [-0.86, 15.59, 29.05], [-0.81, 12.62, 28.95], [1.99, 5.21, 27.13], [-0.08, 14.03, 26.43], [3.65, 8.28, 25.94]], "relaxed_positions_A": [[-1.38, 15.4, 7.39], [3.19, 8.64, 6.97], [0.12, 13.93, 8.03], [-2.44, 13.34, 7.79], [2.23, 6.87, 8.66], [-0.46, 11.12, 7.86], [1.89, 8.49, 8.24], [-1.22, 9.63, 8.05], [1.7, 5.21, 8.65], [-0.99, 12.62, 8.45], [0.09, 8.49, 8.69], [-2.66, 9.74, 9.13], [1.53, 4.71, 10.34], [-1.19, 12.73, 10.29], [0.11, 8.08, 10.58], [-2.61, 9.66, 10.87], [-0.04, 13.76, 11.19], [-2.7, 12.71, 11.27], [-0.55, 15.41, 11.09], [-3.18, 11.1, 11.59], [1.69, 8.39, 11.27], [-0.98, 9.25, 11.3], [0.4, 1.71, 12.72], [3.12, 7.16, 12.72], [0.4, 4.14, 12.72], [-2.32, 13.58, 12.72], [-3.62, 9.33, 14.13], [4.54, 8.4, 14.13], [-1.33, 11.13, 14.18], [1.4, 6.6, 14.18], [-1.84, 12.77, 14.2], [0.88, 4.95, 14.2], [-2.01, 9.63, 14.73], [0.72, 8.1, 14.73], [2.04, 3.93, 15.09], [-0.68, 13.8, 15.09], [-2.11, 9.37, 16.49], [0.61, 8.36, 16.49], [1.93, 3.66, 16.86], [-0.79, 14.06, 16.86], [-3.68, 9.38, 17.39], [4.48, 8.34, 17.39], [1.25, 2.17, 17.4], [3.97, 6.69, 17.4], [-1.9, 12.83, 17.45], [0.82, 4.9, 17.45], [2.24, 6.14, 18.86], [-0.48, 11.59, 18.86], [2.24, 8.57, 18.86], [-0.48, 9.15, 18.86], [-1.7, 13.75, 20.28], [1.05, 3.99, 20.23], [0.54, 6.73, 20.44], [-2.19, 11.0, 20.27], [-0.06, 8.35, 20.36], [-2.8, 9.4, 20.35], [-0.12, 14.06, 20.97], [-2.79, 12.51, 20.88], [3.8, 8.4, 21.16], [-4.38, 9.44, 21.28], [-0.06, 13.79, 22.75], [-2.78, 12.52, 22.65], [3.62, 7.97, 22.84], [-4.55, 9.57, 23.09], [-1.85, 13.69, 23.89], [1.12, 3.74, 23.54], [3.11, 6.38, 23.16], [0.59, 2.17, 23.95], [5.15, 8.36, 23.56], [-3.02, 8.94, 23.63], [1.02, 6.72, 24.03], [1.85, 4.71, 24.79], [-1.38, 6.54, 7.39], [-2.25, 8.64, 6.97], [0.12, 5.06, 8.03], [-2.44, 4.48, 7.79], [-3.21, 6.87, 8.66], [-0.46, 2.26, 7.86], [-3.56, 8.49, 8.24], [4.22, 9.63, 8.05], [1.7, 14.07, 8.65], [-0.99, 3.76, 8.45], [0.09, 17.35, 8.69], [2.78, 9.74, 9.13], [1.53, 13.57, 10.34], [-1.19, 3.86, 10.29], [0.11, 16.94, 10.58], [2.83, 9.66, 10.87], [-0.04, 4.89, 11.19], [2.74, 12.71, 11.27], [-0.55, 6.55, 11.09], [2.26, 11.1, 11.59], [-3.75, 8.39, 11.27], [4.46, 9.25, 11.3], [0.4, 10.57, 12.72], [-2.32, 7.16, 12.72], [0.4, 13.0, 12.72], [-2.32, 4.72, 12.72], [1.82, 9.33, 14.13], [-0.9, 8.4, 14.13], [-1.33, 2.26, 14.18], [-4.05, 6.6, 14.18], [-1.84, 3.91, 14.2], [0.88, 13.82, 14.2], [3.44, 9.63, 14.73], [-4.73, 8.1, 14.73], [2.04, 12.79, 15.09], [-0.68, 4.94, 15.09], [3.33, 9.37, 16.49], [-4.83, 8.36, 16.49], [1.93, 12.53, 16.86], [-0.79, 5.2, 16.86], [1.76, 9.38, 17.39], [-0.96, 8.34, 17.39], [1.25, 11.03, 17.4], [-1.47, 6.69, 17.4], [-1.9, 3.96, 17.45], [0.82, 13.76, 17.45], [-3.2, 6.14, 18.86], [-0.48, 2.73, 18.86], [-3.2, 8.57, 18.86], [4.96, 9.15, 18.86], [-1.72, 4.88, 20.31], [0.99, 12.86, 20.28], [0.54, 15.6, 20.45], [3.23, 11.04, 20.27], [-0.04, 17.22, 20.35], [2.65, 9.43, 20.31], [-0.09, 5.16, 20.87], [2.59, 12.53, 20.88], [-1.67, 8.31, 21.18], [1.09, 9.43, 21.26], [-0.04, 4.77, 22.64], [2.54, 12.57, 22.67], [-1.81, 7.91, 22.91], [0.96, 9.58, 23.05], [-1.62, 4.6, 23.62], [0.99, 12.65, 23.63], [-2.21, 6.3, 23.38], [0.4, 11.03, 23.81], [-0.3, 8.47, 23.5], [2.41, 8.88, 23.7], [1.09, 15.56, 24.1], [1.48, 13.4, 25.13], [-1.68, 8.22, 39.27], [-4.39, 9.69, 39.24], [1.06, 9.7, 39.24], [-1.65, 11.18, 37.41], [-3.5, 8.22, 36.76], [0.07, 8.22, 36.22], [0.11, 17.08, 34.26], [-2.61, 6.75, 34.27], [-2.62, 9.7, 34.26], [0.14, 8.23, 32.32], [-1.71, 11.18, 31.7], [-3.66, 8.24, 31.08], [1.97, 8.26, 29.19], [-0.8, 9.72, 29.12], [-0.78, 6.76, 29.33], [-3.5, 8.09, 27.63], [0.22, 8.18, 26.86], [-1.61, 10.41, 25.2], [3.76, 11.18, 39.27], [1.05, 12.65, 39.24], [1.06, 3.79, 39.24], [-1.65, 5.27, 37.41], [1.94, 11.18, 36.76], [0.07, 2.32, 36.22], [0.11, 11.17, 34.26], [2.83, 9.7, 34.27], [2.82, 12.66, 34.26], [0.14, 2.32, 32.32], [-1.71, 5.27, 31.7], [1.9, 11.11, 31.13], [-3.55, 11.16, 29.0], [-0.81, 3.81, 29.04], [4.59, 9.74, 29.07], [1.88, 11.35, 26.9], [-0.1, 2.38, 26.13], [-2.0, 5.69, 26.36], [-1.68, 14.13, 39.27], [1.05, 6.74, 39.24], [1.06, 15.61, 39.24], [3.79, 8.22, 37.41], [1.94, 5.27, 36.76], [0.07, 14.13, 36.22], [0.11, 5.27, 34.26], [-2.61, 12.66, 34.27], [2.82, 6.75, 34.26], [0.14, 14.13, 32.32], [3.73, 8.22, 31.7], [1.88, 5.28, 31.04], [1.86, 14.01, 29.27], [-0.85, 15.57, 29.14], [-0.79, 12.61, 29.06], [2.0, 5.12, 27.13], [-0.08, 14.01, 26.47], [3.61, 8.32, 26.05]], "largest_force_eV_per_A": 0.044}, "notes_on_the_results": {"warnings": ["The slab of CaAl₄O₇ carries a field, by which its levels are put 0.13 eV lower at the interface than in its middle. The values are less sure for that.", "CaAl₄O₇'s bare levels, and so the dipole, are those of its partly filled plane, and may be far from a real surface's. So may the line-up, where the crystals hardly bond."]}, "run_times": ["structure search with the learned potential PET-MAD and D3 (198 atoms): 484 s on 16 vCPUs (Intel Xeon).", "r²SCAN+rVV10 potentials and edges of a bulk crystal in our DFT code (24 atoms): 5 s on 16 vCPUs (AMD EPYC).", "HSE06 band edges of a bulk crystal in our DFT code (24 atoms): 12 s on 16 vCPUs (AMD EPYC).", "r²SCAN+rVV10 relaxation of a slab in our DFT code, 5 runs (54 to 198 atoms): 140 to 855 s each on 16 vCPUs (AMD EPYC, Intel Xeon).", "r²SCAN+rVV10 single point of a slab in our DFT code, 5 runs (54 to 198 atoms): 75 to 722 s each on 16 vCPUs (AMD EPYC, Intel Xeon)."]}